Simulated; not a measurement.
{"reaction": "TiF4 + Zn(C2H5)2 → Ti(C2H5)F3 + Zn(C2H5)F", "what": "Exchange of ligands in the gas: F on Ti changes places with C2H5 on the Zn of Zn(C2H5)2.", "about": "One reaction of two uncharged molecules in the gas. The first is a precursor for atomic layer or chemical vapour deposition, a fragment of one or the product of its earlier exchanges, and the other a co-reactant, etchant, by-product or radical that it may meet. Such reactions run where doses overlap, and are only analogues of those on a surface. The reaction was listed by rule, so the same pair may react faster in another way, and its molecules may never have been made. Each is taken as a monomer, though some, such as BH3 and many of Al's, dimerise. Formulas show which atoms are joined, and no multiple bonds.", "method": {"program": "PySCF 2.15.1, in Gaussian basis sets with density fitting. Elements beyond Kr have scalar-relativistic core potentials, and lighter ones no relativity.", "search": "The learned potential OrbMol-v2 searched each molecule's shapes, conformers and spins. It sought the path from random guesses with the bonds half made, and by drawing the free molecules together, and followed each saddle down on both sides. Isomers of one complex are taken to interconvert freely.", "structures": "The lowest few forms of each molecule and the lowest path's saddles were relaxed in ωB97X-D3(BJ), in def2-TZVP with def2-SVP on C and H. So were that path's intermediates, and the reactants' complex and the deepest one where the potential binds them by over 34 kJ/mol, in one whole spin. That functional also gave the harmonic vibrations (by finite differences), the dipoles, the Mayer bond orders and the Hirshfeld charges, whose free atoms are spherical, spin-restricted Hartree–Fock ones.", "energies": "Single points on those structures in def2-TZVPD, with no counterpoise correction. ωB97M-V is the main method, and each molecule has the spin that is lowest in it. Open shells are unrestricted, and so is a singlet saddle, pair's complex or molecule with a partly filled d shell, where ωB97X-D3(BJ) finds that lower. Those states were tested for stability only in that functional, from which the others start. The d⁰ molecules of Cr, Ru and Os were tested too, unless a doubt says otherwise, but are taken as open shells only where all four functionals prefer that by 8 kJ/mol or more, since exact exchange favours it. Other singlet molecules are restricted and untested. r²SCAN has no exact exchange, and usually puts barriers too low. Spin–orbit coupling is left out, but for the levels of free O, OH and halogen atoms, which are from separate first-order PBE0 runs in our DFT code.", "CCSD(T)": "On restricted Hartree–Fock orbitals with a frozen core, in def2-TZVPP, plus MP2's change on going to def2-QZVPP. It isn't extrapolated to a complete basis. Transition metals' outer s and p shells, and the d shells of Ga to Br and In to I, are correlated in these valence bases with no counterpoise correction, which overbinds their saddles and complexes (by up to 26 kJ/mol, or 39%, in a few tests in MP2).", "thermal_terms": "Ideal gases at 1 bar, of rigid rotors with unscaled harmonic vibrations, each in one conformer. The entropy of modes under about 100 cm⁻¹ is damped by Grimme's formula. All the methods share these terms.", "rates": "Transition-state theory from the free reactants over each saddle, with Eckart's tunnelling. That is in series with their meeting, as hard spheres 5 Å across, and with the products' parting, by detailed balance with such a meeting (or for a single product, with its falling apart at kT/h). They're forward rates, in the limit of high pressure, with any complex in a steady state. An error of 10 kJ/mol changes one eightfold at 300 °C. The shared entropies' error can be tenfold too, and isn't in the spread."}, "known_errors": ["Against measurements on small molecules, ωB97M-V missed three of our five marks. Its reaction enthalpies are off by 7 kJ/mol on average (8%) in 27 cases with no transition metal, which passed, and by 20 (24%) in 14 with one, which missed. Its 16 rates of abstraction are off threefold on average, which passed. Its 12 other rates are off twentyfold, and their changes between like cases by 106%, which missed. The worst are its only two of transition metals: Ti(NMe2)4 with NH3 is ten million times too slow, for no known reason, and Fe(CO)4 with H2, which changes spin, 20,000 times too fast. Its 20 activation energies are off by 7 kJ/mol (42%), which missed. In that order CCSD(T), which lacks that Ti case, is off by 6%, 16%, elevenfold, eightfold and 21%. Four more cases have no calculated rate. Nearly all the rates are of silanes and germanes, and none is of Mo, W, Ru, Rh or Ir, nor of an exchange between centres, a silylation, an addition to an oxo or a transfer of O.", "In 47 random cases with a rate, most of them small, a separate search from other random starts gave one over ten times higher in 1 (2%), by 300,000 times, and over ten times lower in 2.", "DFT refines only the potential's lowest saddle for a stage, unless that fails. "], "molecules": {"TiF4": {"spin": "singlet", "reacting_bonds": ["Ti–F 1.74 Å, order 0.98"], "dipole_D": 0.0, "symmetry_number": 12}, "Zn(C2H5)2": {"spin": "singlet", "reacting_bonds": ["Zn–C 1.96 Å, order 0.97"], "charges_e": ["Zn +0.48"], "dipole_D": 0.13, "symmetry_number": 2}, "Ti(C2H5)F3": {"spin": "singlet", "reacting_bonds": ["Ti–C 2.03 Å, order 1.10"], "dipole_D": 2.0, "symmetry_number": 1}, "Zn(C2H5)F": {"spin": "singlet", "reacting_bonds": ["Zn–F 1.76 Å, order 0.79"], "charges_e": ["Zn +0.56"], "dipole_D": 2.9, "symmetry_number": 1}}, "reaction_enthalpy_at_298_K_kJ_mol": {"ωB97M-V": 61.0, "PW6B95-D3(BJ)": 58.8, "PBE0-D3(BJ)": 63.4, "r²SCAN-D4": 68.8, "CCSD(T)": 62.7, "range": "10.0 kJ/mol, 16% of their mean size", "signs": "agree"}, "of_which_zero_point_kJ_mol": -1.6, "reaction_entropy_at_298_K_J_mol_K": 20.0, "ωB97M-V_reaction_free_energy_at_1_bar_kJ_mol": {"100 °C": 53.5, "200 °C": 51.3, "300 °C": 49.1, "400 °C": 46.9}, "paths": [{"whole_spin": "singlet", "tries": 176, "path": "The lowest found. A lower one may exist.", "stages": [{"saddle_between": "the reactants' complex and the products' complex, by descents on the potential, whose saddle is like this one", "imaginary_mode_cm-1": "59i", "enthalpy_over_the_free_reactants_at_298_K_kJ_mol": {"ωB97M-V": 15.7, "PW6B95-D3(BJ)": 10.4, "PBE0-D3(BJ)": 18.1, "r²SCAN-D4": 7.8, "range": "10.3 kJ/mol, 79% of their mean size", "signs": "agree"}, "of_which_zero_point_kJ_mol": 3.6, "entropy_at_298_K_J_mol_K": -174.3, "parting": ["Ti–F 1.86 Å, order 0.70", "Zn–C 2.05 Å, order 0.61"], "forming": ["Ti–C 2.41 Å, order 0.49", "Zn–F 2.24 Å, order 0.16"], "other_bonds_between_the_two": ["Ti–Zn 2.78 Å, order 0.13"], "charge_on_the_first_reactants_atoms_e": -0.23, "structure_Å": "Ti 0.00 0.00 0.00; F -0.33 1.01 1.40; F -1.76 -0.21 -0.57; F 0.12 -1.70 0.40; F 1.73 0.22 -0.30; Zn -1.76 2.03 -0.73; C -3.29 3.02 -0.04; H -4.08 3.02 -0.81; H -3.00 4.08 0.09; C -3.82 2.44 1.27; H -4.13 1.39 1.16; H -3.06 2.46 2.07; H -4.70 3.00 1.65; C -0.10 1.55 -1.83; H -0.83 1.69 -2.67; H 0.32 0.58 -2.16; C 0.98 2.64 -1.90; H 0.54 3.64 -1.78; H 1.51 2.64 -2.87; H 1.73 2.51 -1.11"}], "lowest_complexes_found": [{"what": "the products' complex", "enthalpy_over_the_free_reactants_at_298_K_kJ_mol": {"ωB97M-V": -35.7, "PW6B95-D3(BJ)": -37.2, "PBE0-D3(BJ)": -24.3, "r²SCAN-D4": -28.3, "range": "12.9 kJ/mol, 41% of their mean size", "signs": "agree"}, "entropy_at_298_K_J_mol_K": -150.3, "parting": ["Ti–F 2.02 Å, order 0.40", "Zn–C 4.06 Å, order 0.00"], "forming": ["Ti–C 2.04 Å, order 1.13", "Zn–F 1.94 Å, order 0.37"], "other_bonds_between_the_two": ["F–Zn 2.01 Å, order 0.30"], "charge_on_the_first_reactants_atoms_e": -0.38}]}], "rates": {"°C": [100, 200, 300, 400], "log10_rate_constant_cm3_per_molecule_and_s": {"ωB97M-V": [-17.9, -17.2, -16.8, -16.5], "PW6B95-D3(BJ)": [-17.2, -16.6, -16.3, -16.1], "PBE0-D3(BJ)": [-18.2, -17.5, -17.0, -16.7], "r²SCAN-D4": [-18.1, -16.5, -16.1, -15.9], "range": [1.0, 1.0, 0.9, 0.8]}, "ωB97M-V_log10_chance_per_collision": [-8.3, -7.7, -7.3, -7.1], "ωB97M-V_limited_at_300_°C_by": "a saddle", "ωB97M-V_tunnelling_factor_at_the_highest_saddle": [1.0, 1.0, 1.0, 1.0]}, "run_times": ["search over shapes, conformers and spins, with the learned potential OrbMol-v2, 4 runs (5 to 15 atoms): 16 to 30 s each on 4 vCPUs (AMD EPYC).", "ωB97X-D3(BJ) relaxations and vibrations, and single points in four functionals, in PySCF, 3 runs (5 to 15 atoms): 105 to 369 s each on 8 vCPUs (AMD EPYC).", "ωB97X-D3(BJ) relaxations and vibrations, and single points in four functionals, in PySCF (9 atoms): 162 s on 4 vCPUs (AMD EPYC).", "search for a reaction's path, with the learned potential OrbMol-v2, 2 runs (20 atoms): 437 to 695 s each on 16 vCPUs (AMD EPYC, Intel Xeon).", "ωB97X-D3(BJ) saddle search and vibrations, and single points in four functionals, in PySCF (20 atoms): 1,525 s on 16 vCPUs (Intel Xeon).", "ωB97X-D3(BJ) relaxation of a complex, its vibrations, and single points in four functionals, in PySCF (20 atoms): 1,612 s on 16 vCPUs (AMD EPYC).", "CCSD(T) in a triple-zeta basis, and MP2 in that and a quadruple-zeta one, in PySCF, 2 runs (5 to 9 atoms): 162 to 430 s each on 8 vCPUs (AMD EPYC).", "CCSD(T) in a triple-zeta basis, and MP2 in that and a quadruple-zeta one, in PySCF, 2 runs (11 to 15 atoms): 1,006 to 1,568 s each on 16 vCPUs (AMD EPYC)."]}